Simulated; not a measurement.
{"formula": "TaZn16", "space_group": "Cmcm", "property": "plasma frequency and Fermi velocity", "method": {"name": "r²SCAN", "program": "The DFT code and BoltzTraP2 26.3.1", "known_error": "In our tests on 28 metals, its plasma frequencies missed the measured ones by 13% in the median and were mostly too high, most of all in the magnets Fe and FeSn, at 1.7 and 2.6 times the measured."}, "notes": ["BoltzTraP2 interpolated the bands from 3810 irreducible k-points. The sums over the Fermi surface are at 300 K, without spin–orbit coupling. The plasma frequency is Drude's, unscreened. All electrons are taken to have one mean free path λ, which isn't calculated. Correlations that make electrons heavier are left out."], "structure": {"cell": {"a": 7.623, "b": 11.246, "c": 11.458}, "sites": [["Ta", "4c", 0, 0.0472, 0.25], ["Zn", "4a", 0, 0, 0], ["Zn", "4c", 0, 0.291, 0.25], ["Zn", "8f", 0, 0.177, 0.64], ["Zn", "8f", 0, 0.3811, 0.5327], ["Zn", "8g", 0.1629, 0.6418, 0.25], ["Zn", "16h", 0.168, 0.1872, 0.0696], ["Zn", "16h", 0.2053, 0.4462, 0.1331]], "relaxed_in": "r²SCAN", "starting_structure": "a guess, made by putting other elements into another crystal's structure, and relaxing or resizing it with learned potentials"}, "values": {"plasma_frequency_eV": 3.24, "rms_fermi_velocity_1e5_m_per_s": 5.34, "resistivity_times_mean_free_path_1e-16_ohm_m2": 27.5, "lowest_plasma_frequency_eV": 2.75, "highest_plasma_frequency_eV": 3.69, "resistivity_times_mean_free_path_along_best_axis_1e-16_ohm_m2": 23.4, "resistivity_times_mean_free_path_along_worst_axis_1e-16_ohm_m2": 35.4}, "ground_state": {"method": "r²SCAN", "program": "dft", "energy_above_hull_meV_per_atom": 0, "magnetic_order": "none"}, "notes_on_the_results": {"notes": ["The plasma frequency is 3.69 eV along c, 3.22 along a and 2.75 along b, with a root mean square of 3.24. On their own k-mesh, these sums have 0.20 states per eV and atom at the Fermi level.", "The resistivity times λ is 23.4 × 10⁻¹⁶ Ω m² along c, 26.1 along a and 35.4 along b, with a harmonic mean of 27.5."]}, "run_times": {"this_property": ["r²SCAN single point with band energies, 13 runs (34 atoms, 108 k-points): from 30 s (bands at 32 k-points) to 8.8 min (bands at 1,270 k-points) on 16 vCPUs, summing to 46 min.", "BoltzTraP2, band interpolation and Boltzmann transport, 5 runs (34 atoms): from 2 s (7 bands, 32 irreducible k-points) to 16 s (8 bands, 1,353 irreducible k-points) on 4 vCPUs (AMD EPYC), summing to 28 s.", "BoltzTraP2, band interpolation and Boltzmann transport (34 atoms, 8 bands, 3,810 irreducible k-points): 57 s on 32 vCPUs (AMD EPYC).", "Together these used 13 vCPU-hours."]}}